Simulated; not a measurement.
{"formula": "Sc10B2Cl15", "space_group": "P-1", "property": "Bader charges", "method": {"name": "r²SCAN, with Bader's analysis of the density", "program": "our DFT code", "known_error": "In our tests on over 100 crystals, our DFT code's and VASP's mean charges of an element differed by 0.01 e in the median, and by about 0.3 e at most, in perchlorates, where our DFT code's match a calculation with all the electrons."}, "notes": ["Sites are numbered by element in the order of the structure's list, and are given only where an element's atoms differ by 0.05 e or more.", "A Bader charge is not an oxidation state: in a salt it's usually smaller, and in an alloy it also counts how the atoms share the space.", "Our own script averages the atoms' charges, and gives any maximum of the density on a bond between two like atoms of a non-metal or metalloid to those atoms.", "Electrons between the atoms, as in an electride, count as an atom's unless the density has a maximum there."], "values": {"mean_charges_e": {"Sc": 1.67, "B": -2.46, "Cl": -0.78}, "charges_of_unlike_sites_e": {"Sc1": 1.71, "Sc2": 1.61, "Sc3": 1.7, "Sc4": 1.69, "Sc5": 1.65, "Cl1": -0.83, "Cl2": -0.79, "Cl3": -0.77, "Cl4": -0.78, "Cl5": -0.82, "Cl6": -0.78, "Cl7": -0.77, "Cl8": -0.76}, "mean_basin_volumes_Å3": {"Sc": 10.9, "B": 21.4, "Cl": 28.2}}, "structure": {"cell": {"a": 8.115, "b": 8.894, "c": 9.59, "alpha": 90.85, "beta": 114.64, "gamma": 111.08}, "sites": [["Sc", "2i", 0.1962, 0.5885, 0.7218], ["Sc", "2i", 0.2717, 0.9233, 0.9501], ["Sc", "2i", 0.3221, 0.2542, 0.1797], ["Sc", "2i", 0.4127, 0.9576, 0.6704], ["Sc", "2i", 0.474, 0.2961, 0.901], ["B", "2i", 0.4681, 0.8207, 0.8783], ["Cl", "1a", 0, 0, 0], ["Cl", "2i", 0.0562, 0.3426, 0.2264], ["Cl", "2i", 0.1136, 0.6984, 0.4714], ["Cl", "2i", 0.1699, 0.0579, 0.7031], ["Cl", "2i", 0.2376, 0.4124, 0.9443], ["Cl", "2i", 0.2949, 0.7655, 0.1813], ["Cl", "2i", 0.3607, 0.1154, 0.4152], ["Cl", "2i", 0.4097, 0.4659, 0.6611]], "relaxed_in": "r²SCAN", "starting_structure": "a guess, made by putting other elements into another crystal's structure, and relaxing or resizing it with learned potentials"}, "ground_state": {"method": "r²SCAN", "program": "our DFT code", "energy_above_hull_meV_per_atom": 0, "magnetic_order": "none"}, "run_times": {"this_property": ["Our DFT code, r²SCAN single point with Bader charges (27 atoms, 175 k-points): 78 s on 16 vCPUs (Intel Xeon)."]}}